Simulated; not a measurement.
{"material": "amorphous Ge₃₅S₆₅", "family": "chalcogenide glasses", "design": {"Ge": 35, "As": 0, "Sb": 0, "Si": 0, "Ga": 0, "chalcogens": {"S": 100}}, "nominal_atomic_percent": {"Ge": 35, "S": 65.0}, "method": "One small cell of this glass, which a learned potential quenched from the melt. r²SCAN-D3 in the DFT code relaxed the atoms without spin, in a cell whose volume the potential had set, and HSE06 was run on the result. A gap lies between a cell's highest filled and lowest empty levels at Γ. The gap without tail states leaves about four orbitals per hundred atoms out of each band. The formation energy is from the elements' crystals, with no correction. The quench is many orders of magnitude faster than any real melt's, and the glass has no hydrogen or pores, so a deposited film may be denser or lighter. This composition may crystallise or unmix when it is really melted. In tests r²SCAN-D3 lowered the potential's resting cells by 20 to 75 meV/atom, so the potential's structures are approximate.", "check_against_measurements": "None of these values has been checked against measurements.", "atoms_in_the_cell": {"Ge": 28, "S": 52}, "shows_crystalline_order": false, "formation_energy_ev_per_atom": -0.263, "r2scan_gap_ev": 1.14, "r2scan_gap_without_tail_states_ev": 1.914, "hse06_gap_ev": 1.654, "hse06_gap_without_tail_states_ev": 2.564, "relaxation": {"converged": true, "steps": 12, "energy_change_ev": -1.361, "largest_force_left_ev_per_angstrom": 0.047}, "structure_from_the_learned_potential": {"cubic_cell_side_angstrom": 13.215, "positions_angstrom": {"Ge": [[2.682, 4.221, 13.149], [1.13, 12.054, 1.943], [5.202, 0.784, 3.709], [9.992, 12.345, 11.025], [0.985, 7.588, 7.31], [3.319, 4.214, 9.703], [1.26, 0.045, 7.469], [6.698, 3.553, 2.63], [9.184, 8.864, 5.063], [11.824, 7.509, 4.518], [1.102, 6.58, 1.886], [11.156, 0.945, 2.25], [6.398, 9.391, 7.732], [5.392, 1.916, 0.432], [10.252, 4.666, 9.981], [6.207, 0.626, 11.617], [11.977, 0.728, 5.809], [7.805, 7.163, 2.181], [7.459, 10.757, 10.65], [8.87, 5.712, 12.996], [3.0, 10.264, 8.203], [10.266, 6.478, 7.658], [8.555, 0.985, 4.563], [2.58, 9.515, 1.266], [4.165, 7.066, 8.607], [4.402, 6.78, 2.086], [9.388, 2.425, 12.426], [3.634, 1.596, 9.592]], "S": [[7.47, 7.447, 13.181], [10.741, 5.906, 11.792], [6.963, 8.749, 9.8], [5.447, 7.59, 6.843], [0.078, 6.362, 5.684], [12.889, 1.631, 7.672], [5.633, 0.012, 1.683], [9.687, 6.584, 5.374], [12.096, 2.03, 3.977], [11.728, 4.93, 8.323], [9.221, 13.162, 2.706], [8.4, 0.413, 12.526], [0.213, 12.232, 5.735], [6.161, 6.177, 3.404], [1.422, 10.136, 3.09], [5.003, 11.16, 7.687], [3.308, 8.745, 9.818], [9.397, 5.609, 1.963], [1.764, 4.845, 11.223], [3.247, 1.068, 7.359], [9.834, 0.305, 6.291], [1.533, 11.734, 9.106], [8.381, 3.168, 4.302], [12.228, 12.422, 1.292], [1.646, 7.84, 0.109], [3.301, 12.957, 4.308], [1.004, 4.414, 1.392], [12.894, 8.214, 9.039], [2.067, 9.313, 6.389], [8.191, 9.171, 3.083], [6.647, 0.025, 5.221], [2.422, 5.866, 7.821], [5.958, 1.544, 9.591], [8.218, 10.112, 6.626], [2.665, 6.709, 3.472], [10.898, 2.712, 0.848], [12.232, 7.266, 2.338], [2.434, 11.48, 0.201], [11.312, 9.622, 4.905], [8.559, 5.686, 8.901], [10.305, 2.475, 10.385], [4.729, 8.931, 1.555], [8.477, 12.15, 9.255], [3.143, 2.038, 13.162], [5.128, 5.58, 9.957], [11.006, 8.522, 8.271], [4.818, 2.96, 3.853], [9.155, 10.411, 12.036], [1.964, 0.628, 3.036], [7.708, 3.921, 12.32], [4.553, 5.405, 0.313], [5.606, 11.655, 11.529]]}}, "structure_relaxed_by_dft": {"cubic_cell_side_angstrom": 13.215, "positions_angstrom": {"Ge": [[2.576, 4.258, 0.034], [1.208, 12.195, 1.712], [5.239, 0.335, 3.651], [10.044, 12.382, 10.935], [1.16, 7.555, 7.425], [3.204, 4.068, 9.88], [1.36, 0.068, 7.313], [6.424, 3.447, 2.564], [9.169, 8.912, 5.108], [11.879, 7.596, 4.686], [0.947, 6.542, 1.959], [11.298, 1.059, 2.174], [6.381, 9.373, 7.8], [5.376, 1.834, 0.639], [10.206, 4.816, 10.106], [6.182, 0.776, 11.728], [12.019, 0.722, 5.711], [7.655, 7.265, 2.252], [7.485, 10.907, 10.686], [8.807, 5.811, 13.153], [3.051, 10.251, 8.162], [10.345, 6.647, 7.868], [8.672, 0.61, 4.274], [2.25, 9.529, 1.025], [4.236, 6.977, 8.779], [4.225, 7.002, 2.08], [9.336, 2.526, 12.449], [3.581, 1.224, 9.62]], "S": [[7.365, 7.531, 0.058], [10.683, 6.034, 11.957], [6.885, 8.893, 9.883], [5.54, 7.48, 7.024], [0.095, 6.393, 5.826], [12.92, 1.575, 7.595], [5.432, 12.968, 1.535], [9.812, 6.669, 5.505], [12.221, 2.109, 3.935], [11.747, 5.049, 8.481], [9.808, 12.722, 2.646], [8.4, 0.54, 12.533], [0.289, 12.239, 5.63], [5.912, 6.733, 3.526], [1.102, 10.23, 2.796], [5.015, 11.136, 7.525], [3.237, 8.726, 9.801], [9.153, 5.624, 2.138], [1.665, 4.923, 11.33], [3.332, 1.083, 7.266], [9.896, 0.312, 6.178], [1.58, 11.707, 8.983], [8.434, 2.654, 3.601], [12.701, 0.021, 0.762], [1.29, 7.723, 0.1], [3.347, 12.501, 4.289], [0.882, 4.388, 1.498], [13.086, 8.088, 9.208], [2.203, 9.185, 6.36], [8.414, 9.223, 3.052], [6.89, 12.631, 4.873], [2.566, 5.789, 7.821], [5.874, 1.732, 9.718], [8.421, 9.925, 6.91], [2.507, 6.911, 3.496], [10.854, 2.867, 0.824], [12.086, 7.191, 2.543], [2.195, 11.392, 13.054], [11.28, 9.696, 5.017], [8.561, 5.862, 8.944], [10.271, 2.644, 10.415], [4.419, 9.056, 1.26], [8.438, 12.243, 9.228], [3.207, 2.165, 12.968], [5.086, 5.479, 10.11], [11.321, 8.646, 8.362], [4.868, 2.477, 3.971], [9.174, 10.516, 12.042], [2.181, 0.455, 3.06], [7.692, 4.059, 12.383], [4.466, 5.335, 0.616], [5.644, 11.789, 11.57]]}}, "run_times": ["a learned potential's quench at 0.5 K/ps in LAMMPS, 4 melts to a run, 4 runs (400 atoms): 4,662 to 6,263 s each on 4 vCPUs (AMD EPYC, Intel Xeon).", "a learned potential's quench of 6 small cells in LAMMPS (80 atoms): 320 s on 4 vCPUs (AMD EPYC).", "r²SCAN-D3 relaxation, 6 runs (80 atoms): 56 to 293 s each on 16 vCPUs (AMD EPYC, Intel Xeon).", "r²SCAN-D3 single point, 6 runs (80 atoms): 6 to 23 s each on 16 vCPUs (AMD EPYC, Intel Xeon).", "HSE06 single point, 6 runs (80 atoms): 16 to 24 s each on 16 vCPUs (AMD EPYC, Intel Xeon)."]}